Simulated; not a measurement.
{"series": "Co at the Σ9 (114)[1-10] symmetric tilt boundary of fcc metals", "what_changes": "the host", "about": "These values are gathered from the members' own records, and the series may have further members that aren't given here. A pair of members is compared in the methods that have both. The methods disagree on it if two put it in opposite orders, each by more than any stated margin, and it's otherwise too close to tell if one is within that margin. Signs are counted likewise. A percentage is null where the mean size is within the margin. Agreement between methods doesn't show that they're right.", "quantities": [{"quantity": "segregation energy, in eV: the guest's lowest form at the boundary less its lowest in the bulk, so negative where it's bound", "methods_and_checks": ["r²SCAN relaxations, from a learned potential's search, with the other methods as single points on those structures, scaled to their own lattices. They're at 0 K, with one guest in a small periodic cell. In our tests on 14 cases in metals, twice the area moved the lowest segregation energy by 0.04 eV on average (6% of the mean size, and at most 0.20 eV), and the change in the work of separation by 0.05 eV on average (5% of the mean size, and at most 0.39 eV). Harder searches on other potentials found a form over 0.05 eV lower, in the bulk or at the boundary, in none of 40 random cases, and on the faces in 1 of 40. This sort missed its lab check, of segregation energies in metals. Differences between guests' enthalpies in one metal were off by 0.43 eV, or 139% of their measured size. The median of three of our higher-energy boundaries stood for a polycrystal. Ours is the lowest site's energy at 0 K, while a measurement is made hot, and averages over many sites."], "members": [{"member": "Cu", "r²SCAN": -0.01}, {"member": "Rh", "r²SCAN": -0.19, "PBEsol": -0.18, "RPBE": -0.15}, {"member": "Ir", "r²SCAN": -0.22, "PBEsol": -0.34, "RPBE": -0.26}], "agreement": {"margin": 0.05, "PBEsol against r²SCAN": {"on_each_member's_sign": {"agree": 2, "disagree": 0}, "on_each_pair's_order": {"agree": 0, "disagree": 0, "too_close_to_tell": 1}, "mean_difference": -0.055, "mean_absolute_difference_as_percent_of_the_mean_size": 31.7, "mean_absolute_difference_in_changes_between_members_as_percent_of_their_mean_size": null}, "RPBE against r²SCAN": {"on_each_member's_sign": {"agree": 2, "disagree": 0}, "on_each_pair's_order": {"agree": 0, "disagree": 0, "too_close_to_tell": 1}, "mean_difference": 0.0, "mean_absolute_difference_as_percent_of_the_mean_size": 19.5, "mean_absolute_difference_in_changes_between_members_as_percent_of_their_mean_size": null}}}, {"quantity": "change in the ideal work of separation, in eV for each guest, when the boundary is parted into two free faces, with the guest in its lowest form on or just under either face", "methods_and_checks": ["r²SCAN relaxations, from a learned potential's search, with the other methods as single points on those structures, scaled to their own lattices. They're at 0 K, with one guest in a small periodic cell. In our tests on 14 cases in metals, twice the area moved the lowest segregation energy by 0.04 eV on average (6% of the mean size, and at most 0.20 eV), and the change in the work of separation by 0.05 eV on average (5% of the mean size, and at most 0.39 eV). Harder searches on other potentials found a form over 0.05 eV lower, in the bulk or at the boundary, in none of 40 random cases, and on the faces in 1 of 40. This sort passed its lab check, of the sign of a guest's effect on cohesion in metals. Most of those measurements are loose, and the size of the change is unchecked."], "members": [{"member": "Cu", "r²SCAN": 0.06}, {"member": "Rh", "note": "In r²SCAN, on the faces, the cell without the guest is magnetic, which may be an artefact. So its faces are metastable, and the value of a guest that disturbs them is unsure by up to about 0.5 eV.", "r²SCAN": -0.2, "PBEsol": -0.05, "RPBE": -0.1}, {"member": "Ir", "note": "The parted cell's thin grains or its second boundary changed as it relaxed. ", "r²SCAN": -0.36, "PBEsol": -0.12, "RPBE": -0.21}], "agreement": {"margin": 0.05, "PBEsol against r²SCAN": {"on_each_member's_sign": {"agree": 1, "disagree": 0, "too_close_to_tell": 1}, "on_each_pair's_order": {"agree": 1, "disagree": 0}, "mean_difference": 0.195, "mean_absolute_difference_as_percent_of_the_mean_size": 69.6, "mean_absolute_difference_in_changes_between_members_as_percent_of_their_mean_size": 56.2}, "RPBE against r²SCAN": {"on_each_member's_sign": {"agree": 2, "disagree": 0}, "on_each_pair's_order": {"agree": 1, "disagree": 0}, "mean_difference": 0.125, "mean_absolute_difference_as_percent_of_the_mean_size": 44.6, "mean_absolute_difference_in_changes_between_members_as_percent_of_their_mean_size": 31.2}}}]}